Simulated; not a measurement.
{"film": "amorphous InGaZnO₄ of low density (5.24 g/cm³)", "defect": "an added N₂ molecule", "series": "N₂ molecules in amorphous InGaZnO₄ of low density (5.24 g/cm³), from site to site", "method": "Plane-wave PAW DFT in our DFT code, at the one k-point (¼, ¼, ¼) and at the film's own fixed lattice. r²SCAN found the structures, with the middle of a smooth cutoff at 330 eV in the searches and then at 540 eV. HSE06, DD-PBE0 and HISS are single points at those structures, at 510 eV. DD-PBE0 has 1/ε∞ = 0.307 of exact exchange, by the film's calculated ε∞, and HISS is a double range-separated hybrid. An even number of electrons was relaxed without spin, and then tested for a lower magnetic state in r²SCAN, but not in the hybrids. \"HSE06, relaxed\" is no single point, but has each structure converged again in HSE06. At each charge DFT relaxed starting structures about the site. Where a first round of those gave a form of the wanted sort, with an even number of electrons, a learned potential proposed more. The lowest form of that sort was taken, which needn't be the lowest in the cell. Where hops were searched, it then settled, step by step, into any lower minimum that it reaches with its charge kept, either over less than 0.2 eV or, if that minimum is no hop away, by a way no higher than its lowest hop. The film wasn't annealed about it. Only whole, neutral N₂ was searched. The first starts lay within about 3.5 Å of the chosen O, and were followed wherever they relaxed to. No dispersion correction was added, which would lower a molecule's energy in the film. Its turning and rattling are treated as harmonic vibrations, which is crude in a wide void. A formation energy counts from the free molecule at rest. The edges are from a 2×2×2 mesh through Γ. Electrons that spread over more than a quarter of the atoms are the band's, and give no value. Atoms' charges and spins, lengths and harmonic wavenumbers are r²SCAN's, the last with all but the defect's own atoms held. A free energy adds the ideal gases, those atoms' modes and an O₂'s spin states, less the chosen O's three modes for each O of the film that those atoms include or replace, and no other change in the film's vibrations or edges. To see whether the glass itself had relaxed, each of r²SCAN's forms was undone and relaxed, which can miss a gain. A form one hop away wasn't, and may include one. It's the end of a hop that was recorded, and others may end lower. In, Ga and Zn count as bonded to O, F or N within 2.65, 2.35 and 2.5 Å, and to Cl within 0.35 more. Two anions are bonded within 2.1 Å, or 2.3 with Cl. A metal's count of O leaves out an added O₂. Its bond to O is broken or made if it passes that length by 0.15 Å on both sides. Coordinates are in Å from the middle of the defect's anions, or from the O that has most of a lone hole, as are a form's distances to the chosen site and to other forms. The film's change leaves out any atom that is added or taken out, with its bonds.", "film's_making": "The film is modelled by 8 cubic, periodic and stoichiometric cells of 168 atoms, with no surface and no hydrogen of their own. A learned potential cooled each from a melt, at 10 K/ps from 1,900 to 700 K, in a swollen box that it then released, which left it less dense, with wider voids. r²SCAN relaxed the cells to zero pressure, though a cube keeps a shear stress of about 1 GPa, and aged them: it put a vacancy (neutral, and +2) or a proton at each O, or a hydride beside each metal atom, relaxed, undid that and relaxed again, and kept any form that was over 0.04 eV lower with no O–O or metal–metal bond. A wider search can still find lower ones. A sputtered or ALD film isn't made so, and its structure may differ.", "known_errors": "At 30 sites of ten such defects in three compositions, r²SCAN's search was repeated with up to twice the starts and other random shakes. Of their 55 forms, 51 kept their energy within 0.05 eV. The other four differed by 0.3 to 0.5 eV (20 to 35% of r²SCAN's mean gap), two each way, so a search can miss a lower form. In cells four times as large, relaxed again in r²SCAN at the lower cutoff and with no new search, 55 formation energies moved by 0.13 eV, and 39 levels by 0.12 (root mean squares; both about 9% of that gap). Those of charged added O, of two holes and of two trapped electrons moved by up to 0.5. At the same structures, 16 r²SCAN levels differed in VASP by 0.04 eV, and 47 formation energies by 0.08 (root mean squares; 3 and 6% of that gap).", "lab_check": "No energy or level of this defect in an amorphous film was compared with a measurement, so those and their trends with composition are unchecked.", "cell": {"atoms": "In24 Ga24 Zn24 O96", "side_Å": 13.5, "film's_density_g/cm³": 5.24}, "site": "cell 4, site 130, an O that was chosen beside its cell's widest void", "cell's_gap_eV": {"r²SCAN": 1.56, "HSE06": 2.66, "DD-PBE0": 3.91, "HISS": 3.53, "HSE06, relaxed": 2.73}, "charges": [{"charge": "0", "starting_structures": "27", "it_is": "an N₂ molecule", "bonds": ["N–N at 1.093 Å"], "its_anions": [{"atom": "N", "its_metals_(and_how_many_O_each_has)": "none", "Bader_charge_e": 0.05}, {"atom": "N", "its_metals_(and_how_many_O_each_has)": "Zn at 2.41 Å (3 O)", "Bader_charge_e": -0.06}], "from_the_chosen_site_Å": 3.23, "film's_change": {"furthest_move": "Zn by 0.08 Å"}, "atoms_within_3.5_Å_xyz": "N 0.11 0.51 -0.18; N -0.11 -0.51 0.18; Zn -1.19 -2.55 0.85; O 0.48 2.12 2.40; Zn -0.84 2.96 1.27; Zn 1.15 -0.37 -3.15; O -0.54 -1.09 -3.18; O -2.79 0.39 -1.95; Zn 1.90 0.97 2.71", "its_own_atoms'_wavenumbers_cm⁻¹": [2418, 136, 121, 105, 92, 54], "formation_energy_eV": {"r²SCAN": -0.19, "HSE06": 0.05, "DD-PBE0": 0.04, "HISS": 0.0, "HSE06, relaxed": 0.05}, "to_add_for_a_free_energy_eV": {"against": "1 bar of N₂", "100 °C": 0.5}}], "note_on_the_runs": "A run of rough relaxations has up to four, with the time of all and the steps of the longest.", "run_times": ["rough r²SCAN relaxations of a search, in our DFT code, 8 runs (168 to 170 atoms): 253 to 3,087 s each on 4 vCPUs (AMD EPYC, Intel Xeon).", "relaxations with a learned potential, and not DFT (170 atoms): 7 s on one shared H100.", "r²SCAN relaxation and single point, in our DFT code (170 atoms): 411 s on 8 vCPUs (Intel Xeon).", "single points in HSE06, DD-PBE0, HISS, with the search for lower states, in our DFT code, 2 runs (168 to 170 atoms): 43 s each on one H100.", "HSE06 relaxation and single point, in our DFT code, 2 runs (168 to 170 atoms): 23 to 42 s each on one H100.", "r²SCAN force constants by finite differences, in our DFT code, 2 runs (168 to 170 atoms): 818 to 910 s each on 8 vCPUs (Intel Xeon).", "the molecule N₂ in each method, with its modes, in our DFT code (2 atoms): 323 s on 8 vCPUs (Intel Xeon).", "rough r²SCAN relaxations of a search, in our DFT code (168 atoms): 11 s on one H200.", "r²SCAN relaxation and single point, in our DFT code (168 atoms): 18 s on one H200.", "single points in r²SCAN, HSE06, DD-PBE0, HISS, with the search for lower states, in our DFT code (168 atoms): 125 s on one H200.", "single points in HSE06, with the search for lower states, in our DFT code (168 atoms): 43 s on one H100."]}